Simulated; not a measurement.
{"formula": "Na2Cm2Ti3O10", "space_group": "I4/mmm", "property": "magnetic ground state among collinear orders", "method": {"name": "r²SCAN", "program": "dft", "known_error": "On compounds of Ce, Yb and the actinides in our tests, it told rightly whether a magnet has a net moment or is an antiferromagnet in 29 of 41, and gave moments to 30 of 43 that have no magnetic order."}, "notes": ["The moments are spins alone, and a site's is that within a sphere whose radius is about 0.4 of its atom's shortest bond.", "The values with spin–orbit coupling rest on a further run, with no atom moved and the spins started along c. All the others leave it out.", "Nearly all the compounds of Cm from which the hull is built are copies of like elements' compounds, so a missing competing phase is likelier than usual.", "The gap in r²SCAN is typically 20 to 30% too narrow, by our tests.", "With spin–orbit coupling a gap in r²SCAN is usually too narrow, so it needn't be nearer the real one than the gap without."], "caution": "Some of these results are doubtful; see the notes after them.", "structure": {"cell": {"a": 3.814, "c": 28.447}, "sites": [["Na", "4e", 0, 0, 0.2881], ["Cm", "4e", 0, 0, 0.4246], ["Ti", "2a", 0, 0, 0], ["Ti", "4e", 0, 0, 0.147], ["O", "4c", 0, 0.5, 0], ["O", "4e", 0, 0, 0.0676], ["O", "4e", 0, 0, 0.2082], ["O", "8g", 0, 0.5, 0.132]], "relaxed_in": "r²SCAN", "starting_structure": "a guess, made by putting other elements into another crystal's structure, with its cell estimated from like compounds, by learned potentials and a fit to DFT's volumes"}, "values": {"magnetic_order": "antiferromagnetic", "kind_of_order_is_decided_in_this_method": true, "net_moment_μB_per_formula_unit": 0.0, "site_moments_μB": {"Cm": [6.56, -6.56]}, "with_spin_orbit": {"sizes_of_spin_moments_μB": {"Cm": 6.38}}, "without_it_on_the_same_k_points": {"sizes_of_spin_moments_μB": {"Cm": 6.56}}, "list_of_orders": [{"order": "the ground state's order (spins opposed in all of the Cm–Cm pairs at 3.81 Å, none at 4.29 Å, none at 5.39 Å and all at 5.74 Å)", "energy_meV_per_magnetic_atom": -7.9}, {"order": "spins opposed in all of the Cm–Cm pairs at 3.81 Å, all at 4.29 Å, none at 5.39 Å and none at 5.74 Å", "energy_meV_per_magnetic_atom": -6.7}, {"order": "spins opposed in half of the Cm–Cm pairs at 3.81 Å, all at 4.29 Å, all at 5.39 Å and half at 5.74 Å", "energy_meV_per_magnetic_atom": -4.4}, {"order": "spins opposed in half of the Cm–Cm pairs at 3.81 Å, none at 4.29 Å, all at 5.39 Å and half at 5.74 Å", "energy_meV_per_magnetic_atom": -4.3}, {"order": "parallel spins", "energy_meV_per_magnetic_atom": 0}]}, "ground_state": {"method": "r²SCAN", "program": "dft", "energy_above_hull_meV_per_atom": 37}, "notes_on_the_results": {"notes": ["By their coarse meshes of k-points, the list's energies can be several meV off.", "Spins are opposed in all of the Cm–Cm pairs at 3.81 Å and in none at 4.29 Å. The spins form alternating (110) layers, 2.7 Å apart. The pairs that O bridges at over 140° are Cm–O–Cm at 5.39 Å (171°), all parallel; and Cm–O–Cm at 5.74 Å (180°), all opposed.", "This is the lowest state found from eight collinear starts. The list's distances and energies, per Cm, are from rougher runs with fewer k-points, on the structure relaxed from parallel spins. With the full k-points, and relaxed only where that promised a gain, this state lies 7.9 meV per Cm below parallel spins. Relaxing this order promised next to no gain, so its structure is the one to which the parallel start relaxed. The list leaves out further states, from −1.9 up.", "The ground state's band edges weren't searched for again with spin–orbit coupling, so its gap with that may be too wide."]}}